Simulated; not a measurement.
{"series": "The clean faces of NiAl in Pm-3m (221)", "what_changes": "the face and its ending", "about": "These values are gathered from the members' own records, and the series may have further members that aren't given here. A pair of members is compared in the methods that have both. The methods disagree on it if two put it in opposite orders, each by more than any stated margin, and it's otherwise too close to tell if one is within that margin. Signs are counted likewise. A percentage is null where the mean size is within the margin. Agreement between methods doesn't show that they're right.", "quantities": [{"quantity": "the surface energy, in J/m²", "methods_and_checks": ["Plane-wave PAW DFT, with no Hubbard U or spin–orbit coupling. rev-vdW-DF2 made the structures, and the other functionals are single points on those. Each energy had a search for lower electronic states, and is extrapolated to no smearing. optB88-vdW is close kin to rev-vdW-DF2, so their agreement shows little, and RPBE has no dispersion, which leaves layered and molecular crystals strained or unbound. Each slab is at least 12 Å thick, with the same ending on both sides and its middle held, and was shaken and relaxed in the face's smallest cell, so no larger reconstruction was searched. optB88-vdW and RPBE have spin on a slab only where rev-vdW-DF2 found a moment. Only up to nine faces with the smallest cells were tried, and none whose two sides can't be alike. Surface energies are at the middle of the range of chemical potentials, whose limits are where the film lies beside its neighbours among the solids that were calculated, by each functional's static energies. The indices are those of a cell with sides of 2.881, 2.881 and 2.881 Å. These surface energies and work functions haven't been checked against measurements."], "members": [{"member": "(110), whose outer planes as cut, with their depths in Å, are AlNi 0.0; AlNi 2.0; AlNi 4.1; AlNi 6.1", "rev-vdW-DF2": 1.75, "r²SCAN+rVV10": 2.02, "optB88-vdW": 1.61, "RPBE": 1.38}, {"member": "(210), ending 2, whose outer planes as cut, with their depths in Å, are Al 0.0; Ni 0.6; Al 1.3; Ni 1.9", "rev-vdW-DF2": 1.97, "r²SCAN+rVV10": 2.23, "optB88-vdW": 1.85, "RPBE": 1.67}, {"member": "(111), ending 2, whose outer planes as cut, with their depths in Å, are Al 0.0; Ni 0.8; Al 1.7; Ni 2.5", "rev-vdW-DF2": 1.99, "r²SCAN+rVV10": 2.29, "optB88-vdW": 1.87, "RPBE": 1.72}, {"member": "(211), whose outer planes as cut, with their depths in Å, are AlNi 0.0; AlNi 1.2; AlNi 2.4; AlNi 3.5", "rev-vdW-DF2": 2.1, "r²SCAN+rVV10": 2.41, "optB88-vdW": 1.95, "RPBE": 1.75}, {"member": "(100), ending 2, whose outer planes as cut, with their depths in Å, are Al 0.0; Ni 1.4; Al 2.9; Ni 4.3", "rev-vdW-DF2": 2.21, "r²SCAN+rVV10": 2.44, "optB88-vdW": 2.14, "RPBE": 1.97}, {"member": "(111), ending 1, whose outer planes as cut, with their depths in Å, are Ni 0.0; Al 0.8; Ni 1.7; Al 2.5", "rev-vdW-DF2": 2.34, "r²SCAN+rVV10": 2.7, "optB88-vdW": 2.15, "RPBE": 1.94}, {"member": "(210), ending 1, whose outer planes as cut, with their depths in Å, are Ni 0.0; Al 0.6; Ni 1.3; Al 1.9", "rev-vdW-DF2": 2.37, "r²SCAN+rVV10": 2.72, "optB88-vdW": 2.19, "RPBE": 1.93}, {"member": "(100), ending 1, whose outer planes as cut, with their depths in Å, are Ni 0.0; Al 1.4; Ni 2.9; Al 4.3", "rev-vdW-DF2": 2.8, "r²SCAN+rVV10": 3.19, "optB88-vdW": 2.59, "RPBE": 2.28}], "agreement": {"margin": 0.03, "all methods": {"on_each_member's_sign": {"agree": 8, "disagree": 0}, "on_each_pair's_order": {"agree": 22, "disagree": 1, "too_close_to_tell": 5}}, "r²SCAN+rVV10 against rev-vdW-DF2": {"on_each_member's_sign": {"agree": 8, "disagree": 0}, "on_each_pair's_order": {"agree": 25, "disagree": 0, "too_close_to_tell": 3}, "mean_difference": 0.309, "mean_absolute_difference_as_percent_of_the_mean_size": 14.1, "mean_absolute_difference_in_changes_between_members_as_percent_of_their_mean_size": 17.8}, "optB88-vdW against rev-vdW-DF2": {"on_each_member's_sign": {"agree": 8, "disagree": 0}, "on_each_pair's_order": {"agree": 25, "disagree": 0, "too_close_to_tell": 3}, "mean_difference": -0.147, "mean_absolute_difference_as_percent_of_the_mean_size": 6.7, "mean_absolute_difference_in_changes_between_members_as_percent_of_their_mean_size": 14.5}, "RPBE against rev-vdW-DF2": {"on_each_member's_sign": {"agree": 8, "disagree": 0}, "on_each_pair's_order": {"agree": 23, "disagree": 1, "too_close_to_tell": 4}, "mean_difference": -0.361, "mean_absolute_difference_as_percent_of_the_mean_size": 16.5, "mean_absolute_difference_in_changes_between_members_as_percent_of_their_mean_size": 29.8}}}]}